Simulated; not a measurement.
{"formula": "Ra5IrBr5", "space_group": "C2/m", "property": "Bader charges", "method": {"name": "r²SCAN+rVV10, with Bader's analysis of the density", "program": "our DFT code", "known_error": "In our tests on over 100 crystals, our DFT code's and VASP's mean charges of an element differed by 0.01 e in the median, and by about 0.3 e at most, in perchlorates, where our DFT code's match a calculation with all the electrons."}, "notes": ["Sites are numbered by element in the order of the structure's list, and are given only where an element's atoms differ by 0.05 e or more.", "A Bader charge is not an oxidation state: in a salt it's usually smaller, and in an alloy it also counts how the atoms share the space.", "Our own script averages the atoms' charges, and gives any maximum of the density on a bond between two like atoms of a non-metal or metalloid to those atoms.", "Electrons between the atoms, as in an electride, count as an atom's unless the density has a maximum there.", "The values leave out spin–orbit coupling.", "The remaining notes are on the crystal's structure and ground state.", "Nearly all the compounds of Ra from which the hull is built are copies of like elements' compounds, so a missing competing phase is likelier than usual.", "Without a U, r²SCAN+rVV10 can turn an insulating oxide or halide with moments into a metal.", "r²SCAN+rVV10 can give a metal moments that are too large, or that the real one lacks, and can choose the wrong order."], "caution": "The crystal's structure or ground state is in some doubt; see the notes after the results.", "structure": {"cell": {"a": 15.815, "b": 6.689, "c": 9.583, "beta": 107.28}, "sites": [["Ra", "2a", 0, 0, 0], ["Ra", "4i", 0.3504, 0, 0.6909], ["Ra", "4i", 0.3643, 0, 0.156], ["Ir", "2b", 0, 0.5, 0], ["Br", "2d", 0, 0.5, 0.5], ["Br", "4i", 0.1826, 0, 0.8521], ["Br", "4i", 0.1973, 0, 0.3305]], "relaxed_in": "r²SCAN+rVV10", "starting_structure": "a guess, made by putting other elements into a known structure and scaling its cell"}, "values": {"mean_charges_e": {"Ra": 1.35, "Ir": -2.45, "Br": -0.86}, "charges_of_unlike_sites_e": {"Ra1": 1.27, "Ra2": 1.39, "Ra3": 1.35}, "mean_basin_volumes_Å3": {"Ra": 35.7, "Ir": 51.2, "Br": 45.2}}, "ground_state": {"method": "r²SCAN+rVV10", "program": "our DFT code", "energy_above_hull_meV_per_atom": 100, "magnetic_order": "antiferromagnetic"}, "notes_on_the_results": {"notes": ["The basins leave out 6% of the cell, where the density is under 0.001 electrons per bohr³.", "The remaining notes are on the crystal's structure and ground state.", "In its magnetic order, a distortion strains the crystal by up to 0.6% and shifts atoms by up to 0.04 Å, which is averaged out in the structure that is given.", "The ground state leaves out spin–orbit coupling, which would change its few states at the Fermi level."]}, "run_times": {"this_property": ["Our DFT code, r²SCAN+rVV10 single point with Bader charges, with its SCF unconverged (22 atoms, 108 k-points, spin-polarised): 31 min on 16 vCPUs (Intel Xeon).", "Our DFT code, r²SCAN+rVV10 single point with Bader charges (22 atoms, 108 k-points, spin-polarised): 21 min on 32 vCPUs (Intel Xeon).", "Together these used 19 vCPU-hours."]}}